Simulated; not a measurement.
{"series": "Adsorption of ZrCp(NMe2)3 on the bare nonpolar faces of hexagonal semiconductors", "what_changes": "the compound", "about": "These values are gathered from the members' own records, and the series may have further members that aren't given here. A pair of members is compared in the methods that have both. The methods disagree on it if two put it in opposite orders, each by more than any stated margin, and it's otherwise too close to tell if one is within that margin. Signs are counted likewise. A percentage is null where the mean size is within the margin. Agreement between methods doesn't show that they're right.", "quantities": [{"quantity": "adsorption energy, in eV", "methods_and_checks": ["Plane-wave PAW DFT, with one adsorbate in a periodic slab's cell. A learned potential proposed the poses, r²SCAN+rVV10 relaxed the best, and the other functionals took its lowest structure, which they relaxed again on metals and left as it was elsewhere, so another form may be lower in them. Each value is for the lowest structure found in which the adsorbate stays whole, counted from the clean slab and the free adsorbate, and is negative for binding. A member that reacted in every start, or in effect in its lowest structure, is missing. Reactions weren't searched for and no barrier was calculated, so a member with no remark on a lower product may be only metastable too. Members can also differ in their cell, as each one's coverage shows, and unlike surfaces in their slab's thickness and in how fully they're ended."], "members": [{"member": "bare AlN(10-10)", "note": "0.6 per nm²; Zr bonded to the surface's N at 2.24 Å, with 2 Zr–N bonds much stretched; the search also met a lower product of a reaction, at -5.29 eV in r²SCAN+rVV10; its class is unchecked against measurements; its own record has a doubt", "r²SCAN+rVV10": -4.41, "rev-vdW-DF2": -3.93, "RPBE-D3": -4.07, "HSE06-D3": -4.87, "ωB97M-V": -4.76}, {"member": "bare GaN(10-10)", "note": "0.6 per nm²; Zr bonded to the surface's N at 2.25 Å, with 2 Zr–N bonds much stretched; its class is unchecked against measurements; its own record has a doubt", "r²SCAN+rVV10": -3.85, "rev-vdW-DF2": -3.26, "RPBE-D3": -3.33, "HSE06-D3": -4.11, "ωB97M-V": -4.15}, {"member": "bare wurtzite ZnO(10-10)", "note": "0.5 per nm²; Zr bonded to the surface's O at 2.16 Å, with 1 Zr–N bond much stretched; its class is unchecked against measurements; its own record has a doubt", "r²SCAN+rVV10": -3.18, "rev-vdW-DF2": -2.63, "RPBE-D3": -3.03, "HSE06-D3": -3.18, "ωB97M-V": -3.31}], "agreement": {"margin": 0.05, "all methods": {"on_each_member's_sign": {"agree": 3, "disagree": 0}, "on_each_pair's_order": {"agree": 3, "disagree": 0}}, "rev-vdW-DF2 against r²SCAN+rVV10": {"on_each_member's_sign": {"agree": 3, "disagree": 0}, "on_each_pair's_order": {"agree": 3, "disagree": 0}, "mean_difference": 0.54, "mean_absolute_difference_as_percent_of_the_mean_size": 14.2, "mean_absolute_difference_in_changes_between_members_as_percent_of_their_mean_size": 8.9}, "RPBE-D3 against r²SCAN+rVV10": {"on_each_member's_sign": {"agree": 3, "disagree": 0}, "on_each_pair's_order": {"agree": 3, "disagree": 0}, "mean_difference": 0.337, "mean_absolute_difference_as_percent_of_the_mean_size": 8.8, "mean_absolute_difference_in_changes_between_members_as_percent_of_their_mean_size": 30.1}, "HSE06-D3 against r²SCAN+rVV10": {"on_each_member's_sign": {"agree": 3, "disagree": 0}, "on_each_pair's_order": {"agree": 3, "disagree": 0}, "mean_difference": -0.24, "mean_absolute_difference_as_percent_of_the_mean_size": 6.3, "mean_absolute_difference_in_changes_between_members_as_percent_of_their_mean_size": 37.4}, "ωB97M-V against r²SCAN+rVV10": {"on_each_member's_sign": {"agree": 3, "disagree": 0}, "on_each_pair's_order": {"agree": 3, "disagree": 0}, "mean_difference": -0.26, "mean_absolute_difference_as_percent_of_the_mean_size": 6.8, "mean_absolute_difference_in_changes_between_members_as_percent_of_their_mean_size": 17.9}}}]}